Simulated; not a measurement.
{"series": "Ordered monolayers: R = ethyl; Si–H* + R–CH=CH₂ → Si–CH₂CH₂R*", "what_changes": "the face", "about": "These values are gathered from the members' own records, and the series may have further members that aren't given here. A pair of members is compared in the methods that have both. The methods disagree on it if two put it in opposite orders, each by more than any stated margin, and it's otherwise too close to tell if one is within that margin. Signs are counted likewise. A percentage is null where the mean size is within the margin. Agreement between methods doesn't show that they're right.", "quantities": [{"quantity": "the energy of the equation, per molecule, in eV", "methods_and_checks": ["Plane-wave PAW DFT in VASP 6.6.1, at 0 K with no vibrations. rev-vdW-DF2 relaxed the structures, and r²SCAN+rVV10, optB88-vdW and BEEF-vdW are single points on those. Each member's value is that of its density nearest to close packing, of up to three, leaving out any so crowded that a sparser layer is over 0.1 eV lower per molecule and lower even per area, and if possible any with an unbound molecule. Its note gives that density, which also moves its values. These calculations missed our marks against measured monolayers, as their changes of work function are off by 69 to 87%, mostly too negative, and their energies are unchecked. A second, harder search of 55 random layers found a packing over 0.1 eV lower for 3 of them, by up to 0.3 eV (16%). It moved their changes of work function, which depend strongly on the packing, by about 0.14 eV (12%) on average, and by up to 1.6 eV."], "members": [{"member": "Si(100)-(2×1), with one H on each dimer atom", "note": "At 3.38 molecules per nm².", "rev-vdW-DF2": -1.56, "r²SCAN+rVV10": -1.65, "optB88-vdW": -1.62, "BEEF-vdW": -1.27}, {"member": "Si(111), with one H on each top Si atom", "note": "At 3.91 molecules per nm².", "rev-vdW-DF2": -1.55, "r²SCAN+rVV10": -1.63, "optB88-vdW": -1.61, "BEEF-vdW": -1.27}], "agreement": {"margin": 0.1, "all methods": {"on_each_member's_sign": {"agree": 2, "disagree": 0}, "on_each_pair's_order": {"agree": 0, "disagree": 0, "too_close_to_tell": 1}}, "r²SCAN+rVV10 against rev-vdW-DF2": {"on_each_member's_sign": {"agree": 2, "disagree": 0}, "on_each_pair's_order": {"agree": 0, "disagree": 0, "too_close_to_tell": 1}, "mean_difference": -0.085, "mean_absolute_difference_as_percent_of_the_mean_size": 5.5, "mean_absolute_difference_in_changes_between_members_as_percent_of_their_mean_size": null}, "optB88-vdW against rev-vdW-DF2": {"on_each_member's_sign": {"agree": 2, "disagree": 0}, "on_each_pair's_order": {"agree": 0, "disagree": 0, "too_close_to_tell": 1}, "mean_difference": -0.06, "mean_absolute_difference_as_percent_of_the_mean_size": 3.9, "mean_absolute_difference_in_changes_between_members_as_percent_of_their_mean_size": null}, "BEEF-vdW against rev-vdW-DF2": {"on_each_member's_sign": {"agree": 2, "disagree": 0}, "on_each_pair's_order": {"agree": 0, "disagree": 0, "too_close_to_tell": 1}, "mean_difference": 0.285, "mean_absolute_difference_as_percent_of_the_mean_size": 18.3, "mean_absolute_difference_in_changes_between_members_as_percent_of_their_mean_size": null}}}, {"quantity": "the change of work function, in eV", "methods_and_checks": ["Plane-wave PAW DFT in VASP 6.6.1, at 0 K with no vibrations. rev-vdW-DF2 relaxed the structures, and r²SCAN+rVV10, optB88-vdW and BEEF-vdW are single points on those. Each member's value is that of its density nearest to close packing, of up to three, leaving out any so crowded that a sparser layer is over 0.1 eV lower per molecule and lower even per area, and if possible any with an unbound molecule. Its note gives that density, which also moves its values. These calculations missed our marks against measured monolayers, as their changes of work function are off by 69 to 87%, mostly too negative, and their energies are unchecked. A second, harder search of 55 random layers found a packing over 0.1 eV lower for 3 of them, by up to 0.3 eV (16%). It moved their changes of work function, which depend strongly on the packing, by about 0.14 eV (12%) on average, and by up to 1.6 eV."], "members": [{"member": "Si(100)-(2×1), with one H on each dimer atom", "note": "At 3.38 molecules per nm².", "rev-vdW-DF2": -0.69, "r²SCAN+rVV10": -0.68, "optB88-vdW": -0.68, "BEEF-vdW": -0.69}, {"member": "Si(111), with one H on each top Si atom", "note": "At 3.91 molecules per nm².", "rev-vdW-DF2": -0.72, "r²SCAN+rVV10": -0.73, "optB88-vdW": -0.73, "BEEF-vdW": -0.72}], "agreement": {"margin": 0.3, "all methods": {"on_each_member's_sign": {"agree": 2, "disagree": 0}, "on_each_pair's_order": {"agree": 0, "disagree": 0, "too_close_to_tell": 1}}, "r²SCAN+rVV10 against rev-vdW-DF2": {"on_each_member's_sign": {"agree": 2, "disagree": 0}, "on_each_pair's_order": {"agree": 0, "disagree": 0, "too_close_to_tell": 1}, "mean_difference": 0.0, "mean_absolute_difference_as_percent_of_the_mean_size": 1.4, "mean_absolute_difference_in_changes_between_members_as_percent_of_their_mean_size": null}, "optB88-vdW against rev-vdW-DF2": {"on_each_member's_sign": {"agree": 2, "disagree": 0}, "on_each_pair's_order": {"agree": 0, "disagree": 0, "too_close_to_tell": 1}, "mean_difference": 0.0, "mean_absolute_difference_as_percent_of_the_mean_size": 1.4, "mean_absolute_difference_in_changes_between_members_as_percent_of_their_mean_size": null}, "BEEF-vdW against rev-vdW-DF2": {"on_each_member's_sign": {"agree": 2, "disagree": 0}, "on_each_pair's_order": {"agree": 0, "disagree": 0, "too_close_to_tell": 1}, "mean_difference": 0.0, "mean_absolute_difference_as_percent_of_the_mean_size": 0.0, "mean_absolute_difference_in_changes_between_members_as_percent_of_their_mean_size": null}}}]}